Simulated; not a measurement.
{"formula": "Mn2Pt8P", "space_group": "P4/mmm", "property": "orbital make-up of the electronic states", "method": {"name": "r²SCAN, with Löwdin's projections of the states", "program": "our DFT code", "known_error": "In our tests on 61 crystals, our DFT code and VASP agreed within 0.05 eV on a centre and 1 point on a share nine times in ten, but another choice of orbitals often changes a share by 10 to 60% of itself, and typically moves a centre by 0.1 eV, or by 0.3 for an early metal's d and 0.7 for a metal's p."}, "notes": ["Our DFT code projects the states on free atoms' orbitals, made orthogonal by Löwdin's method, and our own script averages over energy, so counts and shares are approximate.", "A shell's centre is the mean energy of the middle 80% of its filled states, over all its element's atoms, and its marks are the means around their 10% and 90% points. Its count includes its share of the bonds, so a formally empty shell has one too.", "Energies are from the Fermi level, and states are counted down to −12 eV, or −17 for P 3p. A shell may have gaps between its marks, so its centre is a mean and needn't be a level. Weight in a distant band can pull a mark far out, and the centre too.", "Densities of states are of both spins, and are converged to about 5%, except beside narrow peaks and in dips. Those at the Fermi level are averaged over about 0.1 eV, so beside a steep edge they take in its tail.", "The rest of the states lies in shells that aren't named, such as most elements' outer s, or in no orbital, as between the atoms. Most metals' empty p shells aren't projected on, so their neighbours' counts and shares take in part of that weight.", "These states are calculated without spin–orbit coupling, which would split Pt 5d.", "The remaining notes are on the crystal's structure and ground state.", "r²SCAN can give a metal moments that are too large, or that the real one lacks, and can choose the wrong order."], "structure": {"cell": {"a": 3.908, "c": 10.852}, "sites": [["Mn", "2g", 0, 0, 0.3191], ["Pt", "2e", 0, 0.5, 0.5], ["Pt", "2h", 0.5, 0.5, 0.3193], ["Pt", "4i", 0, 0.5, 0.1336], ["P", "1c", 0.5, 0.5, 0]], "relaxed_in": "r²SCAN", "starting_structure": "a guess, made by putting other elements into another crystal's structure, and relaxing or resizing it with learned potentials"}, "values": {"filled_shells": {"Mn 3d": {"electrons_per_atom": 5.5, "centre_eV": -2.87, "lower_mark_eV": -5.1, "upper_mark_eV": -1.0}, "Pt 5d": {"electrons_per_atom": 9.0, "centre_eV": -3.51, "lower_mark_eV": -6.0, "upper_mark_eV": -1.0}, "P 3p": {"electrons_per_atom": 3.5, "centre_eV": -6.34, "lower_mark_eV": -8.4, "upper_mark_eV": -1.7}}, "states_at_the_fermi_level_per_eV_per_atom": 0.57, "mean_states_per_eV_per_atom_in_ranges_from_the_fermi_level": {"−1.5 to 0 eV": 0.93, "−0.3 to 0 eV": 0.64, "0 to 0.3 eV": 0.51, "0 to 1.5 eV": 0.29}, "shares_at_the_fermi_level_percent": {"Pt 5d": 78, "Mn 3d": 6, "P 3p": 3, "the rest": 13}, "states_at_the_fermi_level_per_eV_per_atom_of_its_element": {"Mn 3d": 0.19, "Pt 5d": 0.61, "P 3p": 0.18}}, "ground_state": {"method": "r²SCAN", "program": "our DFT code", "energy_above_hull_meV_per_atom": 5, "magnetic_order": "ferromagnetic"}, "notes_on_the_results": {"notes": ["Within 1.5 eV of the Fermi level the density of states, per eV and atom and averaged over about 0.1 eV, is highest (1.38) at the lower end of that range. Within 1.5 eV of the Fermi level it is lowest (0.17) at +0.60 eV."]}, "run_times": {"this_property": ["Our DFT code, r²SCAN single point with density of states (11 atoms, 324 k-points, 1,734-point k-mesh for the density of states, spin-polarised): 41 s on 16 vCPUs (AMD EPYC)."]}}